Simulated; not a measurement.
{"material": "Fm-3m Pt(110) on C2/c Lu₂SiO₅(11-1)", "family": "metals on semiconductors and insulators", "design": {"substrate": "Lu2SiO5", "film": "Pt", "fit": 1}, "method": "One abrupt interface between two stoichiometric slabs in vacuum, at 0 K, with the film strained to the substrate. Indices are on the axes of each space group's standard setting. Each crystal was relaxed beforehand in r²SCAN+rVV10 in VASP. The learned potential PET-MAD ranked its faces and endings, and with D3 chose the arrangement, and but for magnetic metals and some other magnets set the film's thinning and inner displacements and each slab's far face, which DFT holds as they are. r²SCAN+rVV10 in our DFT code (PAW, 480 eV, dipole correction) relaxed up to 6 Å on each side of the interface, and the same atoms of each slab alone, for up to three pairs of endings. The values are those of the pair with the highest work of separation less the cost of its two cuts, which is the potential's less what the bare slabs gain in DFT. Band edges are those of the unstrained bulk crystals in HSE06, plus any spin–orbit shift from r²SCAN in VASP, lined up by the atoms' potentials in each slab's middle, and followed to the interface along any field there.", "check_against_measurements": {"summary": "The barriers were compared with published measurements on 249 pairs, whatever face was measured and with a pair's two barriers related by its measured gap, and were 0.45 eV off for electrons and 0.53 for holes (root mean square), with the largest misses on wide gaps. Their differences between two substrates under one metal beat predicting none, though for electrons only narrowly without the gaps of over 5 eV, but those between two metals on one substrate didn't: they were 0.44 eV off against 0.38, though 70% of those measured at 0.2 eV or more had the right sign. The works were compared with those of 62 pairs, mostly from liquid drops on ceramics or glass and then raised by 28% (the median by which the solid metals' calculated surface energies exceed their liquids' measured surface tensions), and were 0.76 J/m² too high on average, most of all on nitrides, SiC and diamond, and their differences were worse than predicting none (1.04 against 0.54 J/m²). The dipole is unchecked. Where two metals' barriers were calculated to differ by 0.65 eV or more, the measured difference was typically a third of that, so a ranking of metals is the calculation's, and may not hold in real contacts. The 25 electron barriers that were calculated at 0.6 eV or less, with 1.5 eV or more for holes, were 0.5 eV too low on average. About a fifth of the library was added after this comparison: most of its magnets, ordered alloys and semimetals, every crystal of over 24 atoms, and those with Pr, Nd or a noble gas. Eleven electron barriers with those metals, seven of them Cr's, were then 0.77 eV off, or 0.43 without Cr on BN, which was 2.2 eV too low. Three more were stopped unfinished.", "properties": {"electron barrier": {"bar": "missed, with an error in a change of substrate of 0.63 eV, against a bar of 0.40 and 1.31 for predicting no change", "least_change_taken_as_resolved": "0.65 eV"}, "hole barrier": {"bar": "missed, with an error in a change of substrate of 0.80 eV, against a bar of 0.40 and 1.71 for predicting no change", "least_change_taken_as_resolved": "0.8 eV"}}, "failed": {"a barrier's change between two metals on one substrate": "an error of 0.44 eV, against a bar of 0.40 and 0.38 for predicting no change", "work of separation": "an error in a change of 1.04 J/m², against a bar of 0.45 and 0.54 for predicting no change"}}, "known_limit": "Against measurements of liquid metals on crystals with a gap, this method's works of separation did worse than predicting no change. They are those of ideal, clean faces, and can be many times the measured ones, above all on diamond, SiC and nitrides. Where our DFT code holds a lanthanide's 4f shell in the core, it uses pslibrary's PAW files with an added f projector. That projector was set by agreement with VASP, so a repeat in VASP isn't wholly independent.", "warnings": ["The 4f electrons of Lu are held in the core, as for a trivalent atom, by pslibrary's PAW files with an added f projector that was set by agreement with VASP.", "Only those faces of Lu₂SiO₅ that have small cells were tried, so it may have one of lower energy.", "Nothing tests how far the two crystals would react in time, or whether this interface could be grown. Other faces, endings or oxygen contents can give very different values."], "caution": "Some of these results are doubtful; see the notes after them.", "substrate": {"formula": "Lu2SiO5", "space_group": "C2/c", "lattice_lengths_A": [14.141, 6.564, 10.09], "face": "(11-1)", "cells_in_the_ending": 1, "outer_planes_before_relaxing": "LuO₂, LuSiO₃ at 0.9 Å, Lu₂O at 1.6 Å, O₂ at 2.0 Å (the cut goes through a plane of LuO₃, and leaves it partly filled, with LuO₂)", "on_the_relaxed_bare_face": "each element's outermost atom lies at a depth of 0.0 Å for O, 0.3 Å for Lu and 1.0 Å for Si", "hse06_gap_eV": 6.52, "r2scan_rvv10_gap_without_spin_orbit_coupling_eV": 5.37, "spin_orbit_coupling_included": true, "bare_ionisation_energy_eV": 7.15, "bare_electron_affinity_eV": 0.63}, "film": {"formula": "Pt", "space_group": "Fm-3m", "lattice_lengths_A": [3.935, 3.935, 3.935], "face": "(110)", "cells_in_the_ending": 1, "outer_planes_before_relaxing": "Pt, Pt at 1.4 Å, Pt at 2.8 Å", "note": "The lattice lengths are the unstrained crystal's, and the bare levels the strained film's.", "bare_work_function_eV": 5.4}, "fit": "13 cells of Pt(110) on 2 of Lu₂SiO₅(11-1), with [2-21] along [011], in 145.2 Å² and 373 atoms; the film is strained by +4.6% and −2.5% in the plane and −0.9% along its normal", "values": {"electron_barrier_eV": 3.39, "hole_barrier_eV": 3.13, "work_of_separation_J_per_m2": 1.45, "shortest_distance_across_A": 2.03, "interface_dipole_eV": 1.38}, "standard_errors": {}, "definitions": {"electron_barrier_eV": "The substrate's conduction edge less the Fermi level.", "hole_barrier_eV": "The Fermi level less the substrate's valence edge.", "work_of_separation_J_per_m2": "The energy to part the interface into two relaxed slabs, with the film still strained.", "shortest_distance_across_A": "The shortest distance between an atom of the substrate and one of the film.", "interface_dipole_eV": "How far joining raises the film's levels against the substrate's, from where a common vacuum level puts them."}, "search": ["the learned potential PET-MAD, with D3's dispersion, relaxed 32 placings, and has a work of separation of 1.49 J/m² for this one", "Lu₂SiO₅ ends, before relaxing and in one cell of its face, in LuO₂, LuSiO₃ at 0.9 Å, Lu₂O at 1.6 Å, O₂ at 2.0 Å (the cut goes through a plane of LuO₃, and leaves it partly filled, with LuO₂)"], "other_endings": [], "bonding": "shortest distance across 2.03 Å (Pt–O, the film's atom first); contacts within 1.17 times their covalent radii and 0.7 Å of both atoms' shortest: Pt–O 4.1 per nm² at 2.03–2.20 Å, Pt–Lu 8.3 per nm² at 2.70–3.57 Å", "structure": {"cell_A": [[7.627, 9.313, 0.0], [-7.963, 9.313, 0.0], [0.0, 0.0, 48.0]], "symbols": "O O Lu O O Lu O Si O Lu Lu O O O Si O O Si O O O Lu Lu O Si O Lu O O Lu O O O O Lu O O Lu O Si O Lu Lu O O O Si O O Si O O O Lu Lu O Si O Lu O O Lu O O O O Lu O O Lu O Si O Lu Lu O O O Si O O Si O O O Lu Lu O Si O Lu O O Lu O O O O Lu O O Lu O Si O Lu Lu O O O Si O O Si O O O Lu Lu O Si O Lu O O Lu O O O O Lu O O Lu O Si O Lu Lu O O O Si O O Si O O O Lu Lu O Si O Lu O O Lu O O O O Lu O O Lu O Si O Lu Lu O O O Si O O Si O O O Lu Lu O Si O Lu O O Lu O O O O Lu O O Lu O Si O Lu Lu O O O Si O O Si O O O Lu Lu O Si O Lu O O Lu O O O O Lu O O Lu O Si O Lu Lu O O O Si O O Si O O O Lu Lu O Si O Lu O O Lu O O Pt Pt Pt Pt Pt Pt Pt Pt Pt Pt Pt Pt Pt Pt Pt Pt Pt Pt Pt Pt Pt Pt Pt Pt Pt Pt Pt Pt Pt Pt Pt Pt Pt Pt Pt Pt Pt Pt Pt Pt Pt Pt Pt Pt Pt Pt Pt Pt Pt Pt Pt Pt Pt Pt Pt Pt Pt Pt Pt Pt Pt Pt Pt Pt Pt Pt Pt Pt Pt Pt Pt Pt Pt Pt Pt Pt Pt Pt Pt Pt Pt Pt Pt Pt Pt Pt Pt Pt Pt Pt Pt Pt Pt Pt Pt Pt Pt Pt Pt Pt Pt Pt Pt Pt Pt Pt Pt Pt Pt Pt Pt Pt Pt Pt Pt Pt Pt", "substrate_atoms": 256, "positions_from_the_learned_potential_A": [[3.35, 8.35, 7.05], [0.93, 3.57, 7.21], [3.95, 6.33, 7.42], [0.49, 0.86, 7.76], [-5.05, 11.13, 7.91], [1.32, 8.33, 7.9], [-2.73, 13.97, 7.82], [1.37, 2.22, 7.96], [2.16, 6.2, 8.35], [-3.67, 9.76, 8.59], [0.43, 4.94, 8.71], [-0.6, 16.41, 8.65], [4.71, 7.14, 9.2], [-2.64, 11.6, 9.23], [-2.81, 13.21, 9.24], [1.05, 2.71, 9.56], [2.41, 8.71, 9.67], [6.2, 7.62, 9.68], [6.01, 9.22, 9.77], [-1.42, 13.6, 10.09], [-4.09, 13.69, 10.14], [3.08, 6.43, 10.59], [-0.91, 11.14, 10.54], [1.3, 5.29, 10.78], [2.05, 9.25, 11.18], [-1.59, 16.35, 11.19], [2.28, 3.3, 11.27], [-7.31, 9.51, 11.39], [-4.84, 10.58, 11.38], [-0.67, 14.49, 11.93], [2.68, 8.06, 12.08], [0.36, 3.14, 12.23], [-1.83, 10.64, 12.47], [3.63, 5.74, 12.65], [6.78, 8.57, 12.74], [-4.57, 12.49, 13.26], [-2.14, 13.59, 13.3], [-3.77, 10.44, 13.33], [0.07, 6.77, 13.39], [-3.71, 13.84, 13.54], [4.99, 8.49, 13.89], [-0.79, 11.97, 14.06], [3.22, 7.34, 14.13], [-5.4, 9.41, 14.4], [-0.3, 9.49, 14.61], [0.27, 4.58, 14.85], [0.13, 6.19, 14.9], [3.91, 5.03, 15.07], [-2.64, 11.09, 15.1], [-6.66, 9.93, 15.26], [1.16, 2.23, 15.32], [1.57, 6.63, 15.56], [-1.3, 16.03, 15.77], [5.84, 8.78, 16.03], [2.06, 4.15, 16.1], [4.08, 7.63, 16.27], [-2.98, 11.59, 16.62], [-6.6, 9.35, 16.78], [-2.93, 15.0, 16.84], [-4.56, 11.85, 16.86], [-2.13, 12.95, 16.9], [2.29, 7.55, 17.42], [-2.36, 10.39, 17.51], [3.1, 5.48, 17.69], [1.1, 3.69, 17.93], [6.39, 8.1, 18.11], [-6.05, 10.93, 18.21], [-1.8, 14.85, 18.73], [0.8, 6.64, 18.77], [-1.0, 12.8, 18.79], [2.84, 9.14, 18.85], [-0.95, 16.2, 19.0], [0.12, 1.54, 19.36], [2.14, 5.02, 19.53], [-1.81, 9.7, 19.6], [-2.63, 11.77, 19.86], [-5.33, 11.85, 20.07], [3.04, 6.94, 20.31], [2.89, 8.56, 20.37], [-1.29, 16.71, 20.53], [0.29, 4.14, 20.56], [-3.89, 12.29, 20.72], [-4.04, 13.91, 20.78], [4.33, 9.0, 21.02], [1.63, 9.08, 21.23], [0.97, 1.83, 21.5], [4.82, 6.52, 21.56], [-0.96, 9.99, 21.74], [-0.05, 4.64, 22.09], [-3.84, 11.71, 22.24], [0.0, 8.05, 22.3], [-1.8, 14.21, 22.33], [0.8, 6.0, 22.37], [-2.74, 9.91, 22.88], [0.57, 3.44, 22.98], [5.83, 7.81, 23.13], [3.84, 6.0, 23.42], [-6.42, 10.42, 23.53], [-3.23, 13.28, 23.75], [1.07, 7.83, 24.27], [3.46, 9.01, 24.16], [1.88, 5.76, 24.3], [-2.28, 11.39, 24.43], [1.9, 9.22, 24.47], [2.91, 3.81, 24.86], [4.79, 7.43, 25.04], [1.13, 2.69, 25.09], [0.31, 4.75, 25.61], [-2.51, 13.98, 25.72], [5.86, 9.34, 25.43], [-2.17, 10.87, 25.97], [-6.05, 9.84, 25.93], [3.1, 6.25, 26.01], [-1.13, 14.61, 26.39], [-1.44, 16.2, 26.26], [-0.74, 11.42, 26.53], [-3.42, 11.36, 26.9], [-4.28, 13.47, 26.99], [-0.3, 18.03, 26.63], [1.94, 2.96, 27.3], [2.9, 7.06, 27.44], [-0.97, 14.04, 27.9], [-5.05, 10.23, 27.86], [1.38, 7.41, 27.71], [3.86, 8.36, 27.24], [0.13, 2.79, 28.33], [3.49, 5.89, 28.42], [-7.3, 9.94, 28.27], [-4.44, 8.35, 7.05], [0.77, 12.89, 7.21], [-3.84, 6.33, 7.42], [0.32, 10.18, 7.76], [2.75, 11.13, 7.91], [-6.47, 8.33, 7.9], [-2.56, 4.66, 7.82], [1.2, 11.53, 7.96], [1.99, 15.52, 8.35], [4.12, 9.76, 8.59], [0.27, 14.25, 8.71], [-0.44, 7.1, 8.65], [-3.09, 7.14, 9.2], [5.15, 11.6, 9.23], [-2.64, 3.9, 9.24], [0.88, 12.03, 9.56], [-5.39, 8.71, 9.67], [-1.59, 7.62, 9.68], [-1.78, 9.22, 9.77], [-1.25, 4.28, 10.09], [3.7, 13.69, 10.14], [-4.72, 6.43, 10.59], [-0.75, 1.83, 10.54], [1.13, 14.6, 10.78], [-5.74, 9.25, 11.18], [-1.42, 7.04, 11.19], [2.11, 12.62, 11.27], [0.49, 9.51, 11.39], [2.95, 10.58, 11.38], [-0.5, 5.18, 11.93], [-5.12, 8.06, 12.08], [0.19, 12.45, 12.23], [5.97, 10.64, 12.47], [-4.17, 5.74, 12.65], [-1.02, 8.57, 12.74], [3.23, 12.49, 13.26], [-1.97, 4.28, 13.3], [4.03, 10.44, 13.33], [-0.09, 16.08, 13.39], [-3.54, 4.53, 13.54], [-2.81, 8.49, 13.89], [-0.62, 2.66, 14.06], [-4.57, 7.34, 14.13], [2.4, 9.41, 14.4], [-0.13, 0.18, 14.61], [0.1, 13.89, 14.85], [-0.04, 15.51, 14.9], [-3.88, 5.03, 15.07], [5.15, 11.09, 15.1], [1.14, 9.93, 15.26], [1.0, 11.55, 15.32], [1.4, 15.95, 15.56], [-1.13, 6.72, 15.77], [-1.96, 8.78, 16.03], [1.89, 13.47, 16.1], [-3.72, 7.63, 16.27], [4.81, 11.59, 16.62], [1.19, 9.35, 16.78], [-2.76, 5.69, 16.84], [3.24, 11.85, 16.86], [-1.96, 3.64, 16.9], [-5.51, 7.55, 17.42], [5.43, 10.39, 17.51], [2.93, 14.8, 17.69], [0.93, 13.0, 17.93], [-1.4, 8.1, 18.11], [1.74, 10.93, 18.21], [-1.63, 5.54, 18.73], [0.63, 15.95, 18.77], [-0.83, 3.49, 18.79], [-4.96, 9.14, 18.85], [-0.78, 6.89, 19.0], [-0.04, 10.86, 19.36], [1.97, 14.33, 19.53], [5.99, 9.7, 19.6], [5.16, 11.77, 19.86], [2.46, 11.85, 20.07], [-4.76, 6.94, 20.31], [-4.9, 8.56, 20.37], [-1.12, 7.4, 20.53], [0.12, 13.45, 20.56], [3.9, 12.29, 20.72], [-3.87, 4.6, 20.78], [-3.46, 9.0, 21.02], [-6.16, 9.08, 21.23], [0.81, 11.14, 21.5], [-2.97, 6.52, 21.56], [6.84, 9.99, 21.74], [-0.22, 13.96, 22.09], [3.96, 11.71, 22.24], [-0.17, 17.36, 22.3], [-1.63, 4.9, 22.33], [0.63, 15.31, 22.37], [5.05, 9.91, 22.88], [0.4, 12.75, 22.98], [-1.92, 7.83, 23.17], [-3.99, 6.07, 23.38], [1.23, 10.38, 23.56], [-3.16, 4.01, 23.64], [-6.76, 7.95, 24.34], [-4.23, 8.91, 24.19], [1.73, 15.17, 24.36], [5.6, 11.58, 24.27], [-5.77, 9.25, 24.44], [2.7, 13.21, 24.85], [-2.8, 7.31, 25.05], [0.92, 12.02, 25.1], [0.13, 14.13, 25.48], [-2.37, 4.92, 25.44], [-2.0, 9.25, 25.93], [5.67, 10.92, 25.74], [1.57, 9.79, 25.96], [-4.56, 6.44, 26.08], [-1.04, 5.22, 26.39], [-1.16, 6.82, 26.52], [-0.52, 2.0, 26.39], [4.45, 11.37, 26.69], [3.63, 13.46, 26.93], [-0.18, 8.67, 27.15], [1.89, 12.26, 27.2], [-5.14, 6.91, 27.55], [-1.39, 4.35, 27.74], [2.88, 10.22, 27.74], [0.97, 16.59, 27.39], [-4.22, 8.18, 28.05], [0.15, 12.21, 28.33], [2.71, 14.85, 28.4], [0.8, 10.11, 28.4], [3.16, 7.3, 40.95], [1.04, 8.38, 39.79], [0.78, 5.87, 38.3], [1.04, 8.38, 36.94], [3.15, 7.3, 35.59], [1.01, 8.32, 34.21], [3.08, 7.16, 32.84], [0.88, 8.01, 31.4], [3.04, 6.9, 30.22], [1.29, 10.88, 40.95], [-0.82, 11.96, 39.79], [-1.08, 9.46, 38.3], [-0.83, 11.96, 36.94], [1.29, 10.88, 35.59], [-0.85, 11.91, 34.2], [1.24, 10.75, 32.86], [-0.99, 11.7, 31.34], [1.14, 10.44, 30.35], [-0.57, 14.47, 40.95], [-2.69, 15.54, 39.79], [-2.94, 13.04, 38.3], [-2.69, 15.54, 36.94], [-0.57, 14.46, 35.59], [-2.7, 15.47, 34.21], [-0.63, 14.29, 32.72], [-2.82, 15.27, 31.46], [-0.79, 14.26, 30.08], [0.79, 5.87, 40.95], [-1.33, 6.94, 39.79], [-1.59, 4.44, 38.3], [-1.34, 6.94, 36.94], [0.78, 5.87, 35.59], [-1.38, 6.89, 34.19], [0.69, 5.7, 32.86], [-1.5, 6.68, 31.34], [0.62, 5.53, 30.17], [-1.08, 9.45, 40.95], [-3.2, 10.53, 39.79], [-3.45, 8.02, 38.3], [-3.2, 10.53, 36.94], [-1.08, 9.45, 35.59], [-3.22, 10.45, 34.21], [-1.12, 9.32, 32.86], [-3.3, 10.31, 31.38], [-1.25, 9.09, 30.15], [-2.94, 13.03, 40.95], [2.9, 4.8, 39.79], [-5.32, 11.6, 38.3], [2.9, 4.8, 36.94], [-2.95, 13.03, 35.59], [2.87, 4.74, 34.22], [-3.01, 12.87, 32.86], [2.75, 4.5, 31.45], [-3.14, 12.73, 30.13], [-1.59, 4.44, 40.95], [-3.7, 5.51, 39.79], [3.67, 12.32, 38.3], [-3.71, 5.51, 36.94], [-1.59, 4.43, 35.59], [-3.74, 5.46, 34.21], [-1.71, 4.28, 32.75], [-3.85, 5.22, 31.45], [-1.79, 4.22, 30.06], [-3.45, 8.02, 40.95], [-5.57, 9.09, 39.79], [1.8, 15.9, 38.3], [-5.57, 9.09, 36.94], [-3.46, 8.02, 35.59], [-5.6, 9.02, 34.21], [-3.51, 7.88, 32.75], [-5.67, 8.88, 31.43], [-3.62, 7.83, 30.11], [-5.31, 11.6, 40.95], [0.53, 3.36, 39.79], [0.28, 0.86, 38.3], [0.53, 3.36, 36.94], [-5.32, 11.6, 35.59], [0.46, 3.31, 34.21], [-5.4, 11.46, 32.93], [0.35, 3.12, 31.38], [-5.45, 11.39, 30.28], [5.53, 8.73, 40.95], [3.41, 9.81, 39.79], [3.16, 7.31, 38.3], [3.41, 9.81, 36.94], [5.53, 8.73, 35.59], [3.39, 9.75, 34.22], [5.48, 8.58, 32.85], [3.33, 9.5, 31.4], [5.4, 8.4, 30.17], [3.67, 12.32, 40.95], [1.55, 13.39, 39.79], [1.29, 10.89, 38.3], [1.55, 13.39, 36.94], [3.66, 12.31, 35.59], [1.51, 13.35, 34.18], [3.58, 12.14, 32.84], [1.41, 13.05, 31.33], [3.53, 11.96, 30.09], [1.8, 15.9, 40.95], [-0.31, 16.97, 39.79], [-0.57, 14.47, 38.3], [-0.32, 16.97, 36.94], [1.8, 15.9, 35.59], [-0.33, 16.9, 34.2], [1.71, 15.76, 32.81], [-0.4, 16.7, 31.36], [1.72, 15.51, 30.17], [0.28, 0.85, 40.95], [5.79, 11.24, 39.79], [5.53, 8.74, 38.3], [5.78, 11.24, 36.94], [0.27, 0.85, 35.59], [5.75, 11.18, 34.19], [0.19, 0.7, 32.81], [5.63, 10.98, 31.35], [0.15, 0.54, 30.22]], "relaxed_positions_A": [[3.35, 8.35, 7.05], [0.93, 3.57, 7.21], [3.95, 6.33, 7.42], [0.49, 0.86, 7.76], [-5.05, 11.13, 7.91], [1.32, 8.33, 7.9], [-2.73, 13.97, 7.82], [1.37, 2.22, 7.96], [2.16, 6.2, 8.35], [-3.67, 9.76, 8.59], [0.43, 4.94, 8.71], [-0.6, 16.41, 8.65], [4.71, 7.14, 9.2], [-2.64, 11.6, 9.23], [-2.81, 13.21, 9.24], [1.05, 2.71, 9.56], [2.41, 8.71, 9.67], [6.2, 7.62, 9.68], [6.01, 9.22, 9.77], [-1.42, 13.6, 10.09], [-4.09, 13.69, 10.14], [3.08, 6.43, 10.59], [-0.91, 11.14, 10.54], [1.3, 5.29, 10.78], [2.05, 9.25, 11.18], [-1.59, 16.35, 11.19], [2.28, 3.3, 11.27], [-7.31, 9.51, 11.39], [-4.84, 10.58, 11.38], [-0.67, 14.49, 11.93], [2.68, 8.06, 12.08], [0.36, 3.14, 12.23], [-1.83, 10.64, 12.47], [3.63, 5.74, 12.65], [6.78, 8.57, 12.74], [-4.57, 12.49, 13.26], [-2.14, 13.59, 13.3], [-3.77, 10.44, 13.33], [0.07, 6.77, 13.39], [-3.71, 13.84, 13.54], [4.99, 8.49, 13.89], [-0.79, 11.97, 14.06], [3.22, 7.34, 14.13], [-5.4, 9.41, 14.4], [-0.3, 9.49, 14.61], [0.27, 4.58, 14.85], [0.13, 6.19, 14.9], [3.91, 5.03, 15.07], [-2.64, 11.09, 15.1], [-6.66, 9.93, 15.26], [1.16, 2.23, 15.32], [1.57, 6.63, 15.56], [-1.3, 16.03, 15.77], [5.84, 8.78, 16.03], [2.06, 4.15, 16.1], [4.08, 7.63, 16.27], [-2.98, 11.59, 16.62], [-6.6, 9.35, 16.78], [-2.93, 15.0, 16.84], [-4.56, 11.85, 16.86], [-2.13, 12.95, 16.9], [2.29, 7.55, 17.42], [-2.36, 10.39, 17.51], [3.1, 5.48, 17.69], [1.1, 3.69, 17.93], [6.39, 8.1, 18.11], [-6.05, 10.93, 18.21], [-1.8, 14.85, 18.73], [0.8, 6.64, 18.77], [-1.0, 12.8, 18.79], [2.84, 9.14, 18.85], [-0.95, 16.2, 19.0], [0.12, 1.54, 19.36], [2.14, 5.02, 19.53], [-1.81, 9.7, 19.6], [-2.63, 11.77, 19.86], [-5.33, 11.85, 20.07], [3.04, 6.94, 20.31], [2.89, 8.56, 20.37], [-1.29, 16.71, 20.53], [0.29, 4.14, 20.56], [-3.89, 12.29, 20.72], [-4.04, 13.91, 20.78], [4.33, 9.0, 21.02], [1.63, 9.08, 21.23], [0.97, 1.83, 21.5], [4.82, 6.52, 21.56], [-0.96, 9.99, 21.74], [-0.05, 4.64, 22.09], [-3.84, 11.71, 22.24], [0.0, 8.05, 22.3], [-1.8, 14.21, 22.33], [0.8, 6.0, 22.37], [-2.74, 9.91, 22.88], [0.57, 3.44, 22.98], [5.84, 7.82, 23.13], [3.86, 6.0, 23.41], [-6.41, 10.44, 23.51], [-3.24, 13.28, 23.72], [1.08, 7.86, 24.26], [3.49, 8.99, 24.14], [1.9, 5.78, 24.26], [-2.32, 11.41, 24.4], [1.93, 9.24, 24.42], [2.9, 3.84, 24.84], [4.81, 7.42, 25.0], [1.14, 2.71, 25.05], [0.32, 4.77, 25.5], [-2.51, 13.98, 25.68], [5.84, 9.34, 25.47], [-2.18, 10.88, 25.93], [-6.05, 9.86, 25.9], [3.11, 6.29, 25.95], [-1.12, 14.61, 26.34], [-1.43, 16.2, 26.22], [-0.73, 11.42, 26.47], [-3.42, 11.37, 26.87], [-4.3, 13.49, 26.91], [-0.28, 18.02, 26.56], [1.95, 2.96, 27.24], [2.88, 7.07, 27.39], [-0.92, 14.02, 27.85], [-5.06, 10.24, 27.79], [1.33, 7.37, 27.61], [3.81, 8.39, 27.25], [0.16, 2.77, 28.28], [3.47, 5.87, 28.35], [-7.29, 9.94, 28.19], [-4.44, 8.35, 7.05], [0.77, 12.89, 7.21], [-3.84, 6.33, 7.42], [0.32, 10.18, 7.76], [2.75, 11.13, 7.91], [-6.47, 8.33, 7.9], [-2.56, 4.66, 7.82], [1.2, 11.53, 7.96], [1.99, 15.52, 8.35], [4.12, 9.76, 8.59], [0.27, 14.25, 8.71], [-0.44, 7.1, 8.65], [-3.09, 7.14, 9.2], [5.15, 11.6, 9.23], [-2.64, 3.9, 9.24], [0.88, 12.03, 9.56], [-5.39, 8.71, 9.67], [-1.59, 7.62, 9.68], [-1.78, 9.22, 9.77], [-1.25, 4.28, 10.09], [3.7, 13.69, 10.14], [-4.72, 6.43, 10.59], [-0.75, 1.83, 10.54], [1.13, 14.6, 10.78], [-5.74, 9.25, 11.18], [-1.42, 7.04, 11.19], [2.11, 12.62, 11.27], [0.49, 9.51, 11.39], [2.95, 10.58, 11.38], [-0.5, 5.18, 11.93], [-5.12, 8.06, 12.08], [0.19, 12.45, 12.23], [5.97, 10.64, 12.47], [-4.17, 5.74, 12.65], [-1.02, 8.57, 12.74], [3.23, 12.49, 13.26], [-1.97, 4.28, 13.3], [4.03, 10.44, 13.33], [-0.09, 16.08, 13.39], [-3.54, 4.53, 13.54], [-2.81, 8.49, 13.89], [-0.62, 2.66, 14.06], [-4.57, 7.34, 14.13], [2.4, 9.41, 14.4], [-0.13, 0.18, 14.61], [0.1, 13.89, 14.85], [-0.04, 15.51, 14.9], [-3.88, 5.03, 15.07], [5.15, 11.09, 15.1], [1.14, 9.93, 15.26], [1.0, 11.55, 15.32], [1.4, 15.95, 15.56], [-1.13, 6.72, 15.77], [-1.96, 8.78, 16.03], [1.89, 13.47, 16.1], [-3.72, 7.63, 16.27], [4.81, 11.59, 16.62], [1.19, 9.35, 16.78], [-2.76, 5.69, 16.84], [3.24, 11.85, 16.86], [-1.96, 3.64, 16.9], [-5.51, 7.55, 17.42], [5.43, 10.39, 17.51], [2.93, 14.8, 17.69], [0.93, 13.0, 17.93], [-1.4, 8.1, 18.11], [1.74, 10.93, 18.21], [-1.63, 5.54, 18.73], [0.63, 15.95, 18.77], [-0.83, 3.49, 18.79], [-4.96, 9.14, 18.85], [-0.78, 6.89, 19.0], [-0.04, 10.86, 19.36], [1.97, 14.33, 19.53], [5.99, 9.7, 19.6], [5.16, 11.77, 19.86], [2.46, 11.85, 20.07], [-4.76, 6.94, 20.31], [-4.9, 8.56, 20.37], [-1.12, 7.4, 20.53], [0.12, 13.45, 20.56], [3.9, 12.29, 20.72], [-3.87, 4.6, 20.78], [-3.46, 9.0, 21.02], [-6.16, 9.08, 21.23], [0.81, 11.14, 21.5], [-2.97, 6.52, 21.56], [6.84, 9.99, 21.74], [-0.22, 13.96, 22.09], [3.96, 11.71, 22.24], [-0.17, 17.36, 22.3], [-1.63, 4.9, 22.33], [0.63, 15.31, 22.37], [5.05, 9.91, 22.88], [0.4, 12.75, 22.98], [-1.91, 7.84, 23.16], [-3.97, 6.06, 23.38], [1.26, 10.42, 23.53], [-3.15, 4.01, 23.62], [-6.75, 7.95, 24.31], [-4.22, 8.9, 24.16], [1.74, 15.18, 24.31], [5.54, 11.57, 24.26], [-5.76, 9.26, 24.41], [2.7, 13.23, 24.83], [-2.82, 7.31, 25.0], [0.93, 12.04, 25.06], [0.15, 14.14, 25.42], [-2.39, 4.9, 25.45], [-2.01, 9.25, 25.88], [5.67, 10.93, 25.74], [1.6, 9.82, 25.91], [-4.58, 6.47, 26.02], [-1.01, 5.23, 26.32], [-1.15, 6.84, 26.4], [-0.51, 2.02, 26.35], [4.44, 11.4, 26.7], [3.58, 13.47, 26.85], [-0.1, 8.68, 26.93], [1.87, 12.26, 27.15], [-5.15, 6.94, 27.5], [-1.24, 4.39, 27.71], [2.85, 10.26, 27.69], [0.95, 16.61, 27.37], [-4.24, 8.21, 28.03], [0.13, 12.17, 28.29], [2.72, 14.85, 28.32], [0.76, 10.08, 28.3], [3.23, 7.32, 40.89], [1.11, 8.39, 39.73], [0.86, 5.89, 38.24], [1.11, 8.39, 36.87], [3.22, 7.31, 35.53], [1.08, 8.32, 34.14], [3.14, 7.15, 32.78], [0.94, 7.97, 31.37], [3.06, 6.82, 30.18], [1.37, 10.9, 40.89], [-0.75, 11.97, 39.73], [-1.01, 9.47, 38.24], [-0.76, 11.97, 36.87], [1.36, 10.9, 35.53], [-0.77, 11.91, 34.13], [1.29, 10.71, 32.78], [-0.92, 11.66, 31.29], [1.18, 10.39, 30.25], [-0.5, 14.48, 40.89], [-2.62, 15.56, 39.73], [-2.87, 13.05, 38.24], [-2.62, 15.56, 36.87], [-0.5, 14.48, 35.53], [-2.63, 15.48, 34.16], [-0.58, 14.26, 32.67], [-2.78, 15.24, 31.41], [-0.75, 14.23, 30.04], [0.86, 5.88, 40.89], [-1.26, 6.96, 39.73], [-1.52, 4.46, 38.24], [-1.26, 6.96, 36.87], [0.85, 5.88, 35.53], [-1.32, 6.88, 34.13], [0.74, 5.67, 32.84], [-1.47, 6.64, 31.31], [0.65, 5.5, 30.17], [-1.01, 9.47, 40.89], [-3.12, 10.54, 39.73], [-3.38, 8.04, 38.24], [-3.13, 10.54, 36.87], [-1.01, 9.46, 35.53], [-3.15, 10.45, 34.16], [-1.07, 9.3, 32.83], [-3.25, 10.27, 31.4], [-1.22, 9.04, 30.16], [-2.87, 13.05, 40.89], [2.98, 4.81, 39.73], [-5.24, 11.62, 38.24], [2.97, 4.81, 36.87], [-2.87, 13.05, 35.53], [2.94, 4.75, 34.17], [-2.95, 12.86, 32.84], [2.8, 4.45, 31.43], [-3.07, 12.69, 30.13], [-1.51, 4.45, 40.89], [-3.63, 5.53, 39.73], [3.74, 12.34, 38.24], [-3.64, 5.53, 36.87], [-1.52, 4.45, 35.53], [-3.68, 5.46, 34.16], [-1.65, 4.25, 32.72], [-3.81, 5.17, 31.42], [-1.74, 4.18, 30.04], [-3.38, 8.03, 40.89], [-5.5, 9.11, 39.73], [1.87, 15.92, 38.24], [-5.5, 9.11, 36.87], [-3.38, 8.03, 35.53], [-5.53, 9.02, 34.16], [-3.46, 7.85, 32.73], [-5.61, 8.84, 31.41], [-3.59, 7.78, 30.07], [-5.24, 11.62, 40.89], [0.6, 3.38, 39.73], [0.35, 0.87, 38.24], [0.6, 3.38, 36.87], [-5.25, 11.61, 35.53], [0.52, 3.3, 34.14], [-5.35, 11.43, 32.9], [0.42, 3.07, 31.33], [-5.38, 11.34, 30.24], [5.6, 8.75, 40.89], [3.48, 9.83, 39.73], [3.23, 7.32, 38.24], [3.48, 9.83, 36.87], [5.6, 8.75, 35.53], [3.45, 9.74, 34.15], [5.54, 8.57, 32.82], [3.38, 9.48, 31.34], [5.45, 8.35, 30.16], [3.74, 12.33, 40.89], [1.62, 13.41, 39.73], [1.37, 10.9, 38.24], [1.62, 13.41, 36.87], [3.73, 12.33, 35.53], [1.57, 13.34, 34.12], [3.64, 12.12, 32.82], [1.45, 13.02, 31.28], [3.58, 11.94, 30.08], [1.88, 15.91, 40.89], [-0.24, 16.99, 39.73], [-0.5, 14.48, 38.24], [-0.25, 16.99, 36.87], [1.87, 15.91, 35.53], [-0.26, 16.89, 34.13], [1.77, 15.72, 32.76], [-0.34, 16.65, 31.31], [1.77, 15.46, 30.13], [0.35, 0.87, 40.89], [5.86, 11.26, 39.73], [5.6, 8.75, 38.24], [5.85, 11.26, 36.87], [0.34, 0.87, 35.53], [5.83, 11.16, 34.12], [0.25, 0.66, 32.76], [5.7, 10.95, 31.29], [0.22, 0.49, 30.16]], "largest_force_eV_per_A": 0.024}, "notes_on_the_results": {"warnings": ["Lu₂SiO₅'s bare levels, and so the dipole, are those of its partly filled plane, and may be far from a real surface's. So may the line-up, where the crystals hardly bond."]}, "run_times": ["structure search with the learned potential PET-MAD and D3 (373 atoms): 1,108 s on 16 vCPUs (AMD EPYC).", "r²SCAN+rVV10 potentials and edges of a bulk crystal in our DFT code (32 atoms): 26 s on 16 vCPUs (AMD EPYC).", "HSE06 band edges of a bulk crystal in our DFT code (32 atoms): 62 s on 60 vCPUs (AMD EPYC).", "r²SCAN+rVV10 relaxation of a slab in our DFT code, 2 runs (373 atoms): 4,716 to 8,551 s each on 60 vCPUs (AMD EPYC, Intel Xeon).", "r²SCAN+rVV10 single point of a slab in our DFT code (373 atoms): 2,184 s on 60 vCPUs (Intel Xeon).", "r²SCAN+rVV10 relaxation of a slab in our DFT code (256 atoms): 2,772 s on 16 vCPUs (AMD EPYC).", "r²SCAN+rVV10 single point of a slab in our DFT code (256 atoms): 618 s on 16 vCPUs (AMD EPYC).", "r²SCAN+rVV10 relaxation of a slab in our DFT code (117 atoms): 327 s on 16 vCPUs (AMD EPYC).", "r²SCAN+rVV10 single point of a slab in our DFT code (117 atoms): 80 s on 16 vCPUs (AMD EPYC)."]}